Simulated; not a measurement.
{"property": "how strain changes a point defect's energies", "host": "silicon", "formula": "Si", "defect": "Al on a site of Si paired with an interstitial H", "symbol": "Al_Si–H_i", "method": "Plane-wave PAW DFT, in a supercell of 256 sites with one k-point away from Γ, Gaussian smearing of 0.01 eV and no symmetry, at 0 K and without vibrations, dispersion or spin–orbit coupling. Each charge starts from its own lowest site, structure and spin, which a search of many sites, rebonded shapes and random moves had found in r²SCAN and HSE06, without strain and with an older build. HSE06 relaxed the atoms to 0.005 eV/Å without strain, and to 0.01 at each strain of the series. DD-r²SCAN and r²SCAN each moved the atoms again, without strain. Each method has its own lattice and elastic constants, and its cutoff's middle is 510 eV in HSE06, 570 eV in DD-r²SCAN and 570 eV in r²SCAN. DD-r²SCAN is a dielectric-dependent global hybrid on r²SCAN, whose 8.5% of exact exchange is the inverse of r²SCAN's optical permittivity. G₀W₀ gives only the slope of the host's gap, on r²SCAN's orbitals and lattice and among 6×6×6 k-points, and warned that its gap or screening isn't converged. Each relaxed cell was searched for lower electronic states. A strained one starts from the unstrained structure and magnetic order, so another form may come lower under strain. Dipoles come from the stress less the perfect supercell's, averaged over the defect's own symmetry.", "known_error": "Against measurements, and as a share of their mean size, HSE06 missed the volumes of 12 dopants in Si, Ge, GaAs and diamond by 20% on average, the pressure shifts of 16 levels in Si, Ge, GaAs and InP by 19%, and the traceless dipoles of 6 defects in Si and diamond by 26%, with every clear sign right. Most of those levels' shifts are largely the band's own. No other host was checked, and so no oxide or nitride.", "definitions": "Strain and stress are positive in tension. The conventional cell's a lies along x and its b in the plane of x and y, and tensors are listed as xx, yy, zz, yz, xz and xy. The elastic dipole is minus the formation energy's slope in the strain, with the atoms' chemical potentials fixed. The relaxation volume is that energy's slope in the pressure, where 1 Å³ is 6.24 meV/GPa. It's the crystal's change of volume at a fixed number of sites. An atom's listed neighbours are only its nearest, and may leave out bonds that are over about a tenth longer. Under biaxial strain the crystal is a film on the named plane with a free face, and under uniaxial stress a bar along the named direction with free sides, both by linear elasticity. Slopes are for the printed orientation under each equivalent plane or direction. The series takes at each sign the one that lowers the energy most, as if the defect could turn.", "notes": ["At a biaxial strain of +2% in HSE06, the charge 0 may have changed its form, as an atom moved 0.44 Å."], "host_crystal": {"space_group": "Fd-3m", "a_b_c_Å": {"HSE06": [5.439, 5.439, 5.439], "DD-r²SCAN": [5.438, 5.438, 5.438], "r²SCAN": [5.444, 5.444, 5.444]}, "volume_per_atom_Å3": {"HSE06": 20.11, "DD-r²SCAN": 20.1, "r²SCAN": 20.17}, "bulk_modulus_GPa": {"HSE06": 98, "DD-r²SCAN": 99, "r²SCAN": 97}, "elastic_constants_in_HSE06_GPa": {"C11": 169, "C12": 63, "C44": 81}, "band_gap_eV": {"HSE06": 1.14, "DD-r²SCAN": 1.13, "r²SCAN": 0.77}, "gap_under_pressure_meV_per_GPa": {"HSE06": -17.8, "DD-r²SCAN": -17.0, "r²SCAN": -17.7, "G₀W₀": -15.4}}, "states": [{"charge": 0, "net_spin_μB": 0, "structure_in_HSE06": {"point_group_within_0.04_Å": "m", "in_words": "One Al has 1 H at 1.71 Å and 3 Si at 2.38 to 2.40 Å, and lies 0.39 Å from a site of Si, which in the perfect crystal has 4 neighbours at a mean 2.35 Å. One H lies between the sites, with 1 Si at 1.51 Å and 1 Al at 1.71 Å. The host's other largest moves are Si by 0.34 Å.", "nearest_atoms_Å": ["Al -0.37 0.67 0.37", "H 0.37 -0.67 -0.37", "Si 1.38 -1.15 -1.38", "Si -1.59 1.86 -1.30", "Si 1.30 1.86 1.59", "Si -1.60 -0.98 1.60"]}, "Bader_charges_and_volumes_in_HSE06": "Al +1.97 e and 7.8 Å³; H -0.82 e and 9.1 Å³", "elastic_dipole_eV": {"HSE06": [7.2, 8.0, 7.2, 0.6, 0.3, -0.6], "DD-r²SCAN": [7.2, 8.0, 7.2, 0.6, 0.3, -0.6], "r²SCAN": [7.1, 7.9, 7.1, 0.6, 0.3, -0.6]}, "relaxation_volume_Å3": {"HSE06": 12.2, "DD-r²SCAN": 12.1, "r²SCAN": 12.2}, "slopes_of_the_formation_energy": {"meV_per_%_of_biaxial_strain": {"(0 0 1), (1 0 0)": {"HSE06": -98, "DD-r²SCAN": -99, "r²SCAN": -98}, "(0 1 0)": {"HSE06": -85, "DD-r²SCAN": -86, "r²SCAN": -84}}, "meV_per_%_of_strain_under_uniaxial_stress": {"[1 1 0], [0 1 -1]": {"HSE06": -39, "DD-r²SCAN": -40, "r²SCAN": -39}, "[1 -1 0], [0 1 1]": {"HSE06": -52, "DD-r²SCAN": -53, "r²SCAN": -52}, "[1 0 -1]": {"HSE06": -36, "DD-r²SCAN": -37, "r²SCAN": -37}, "[1 0 1]": {"HSE06": -43, "DD-r²SCAN": -43, "r²SCAN": -42}}}}], "agreement_of_the_methods": "Each of the defect's volumes and slopes has 3 methods. Of the 7 that aren't close to zero, they agree on every sign, and their range is a median 2% of the largest size.", "series_in_HSE06": {"hydrostatic_pressure": {"volume_change_%": [-1.5, 0.0, 1.5], "pressure_GPa": [1.52, 0.0, -1.42], "band_gap_eV": [1.109, 1.136, 1.162], "charge_0": {"change_in_formation_energy_meV": [111, 0, -112], "mean_distance_from_Al_to_its_1_nearest_H_Å": [1.699, 1.705, 1.71], "mean_distance_from_H_to_its_1_nearest_Si_Å": [1.515, 1.512, 1.509]}}, "biaxial_strain_on_(0 0 1)_unless_another_is_named": {"strain_%": [-2.0, -1.0, 0.0, 1.0, 2.0], "stress_GPa": [-3.92, -1.9, 0.0, 1.8, 3.49], "volume_change_per_unit_strain": 1.26, "band_gap_eV": [0.89, 1.015, 1.136, 0.965, 0.8], "charge_0": {"plane": ["(0 1 0)", "(0 1 0)", null, "(0 0 1)", "(0 0 1)"], "change_in_formation_energy_meV": [157, 82, 0, -102, -211], "mean_distance_from_Al_to_its_1_nearest_H_Å": [1.702, 1.704, 1.705, 1.714, 1.725], "mean_distance_from_H_to_its_1_nearest_Si_Å": [1.517, 1.515, 1.512, 1.51, 1.511]}}, "uniaxial_stress_along_[1 1 0]_unless_another_is_named": {"strain_%": [-1.0, 0.0, 1.0], "stress_GPa": [-1.76, 0.0, 1.7], "volume_change_per_unit_strain": 0.59, "band_gap_eV": [1.027, 1.136, 1.048], "charge_0": {"direction": ["[1 0 -1]", null, "[1 -1 0]"], "change_in_formation_energy_meV": [32, 0, -56], "mean_distance_from_Al_to_its_1_nearest_H_Å": [1.705, 1.705, 1.713], "mean_distance_from_H_to_its_1_nearest_Si_Å": [1.515, 1.512, 1.511]}}}, "run_times": ["HSE06 relaxation and search for lower states of the perfect supercell, in the DFT code (256 atoms): 48 s on one H200.", "HSE06 relaxation and search for lower states, in the DFT code (257 atoms): 64 s on one H200.", "HSE06 relaxations and searches for lower states under strain of the perfect supercell, in the DFT code, 5 runs (256 atoms): 78 to 147 s each on one H200.", "HSE06 relaxations and searches for lower states under strain, in the DFT code (257 atoms): 335 s on one H200.", "DD-r²SCAN relaxation and search for lower states of the perfect supercell, in the DFT code (256 atoms): 62 s on one H200.", "DD-r²SCAN relaxation and search for lower states, in the DFT code (257 atoms): 78 s on one H200.", "r²SCAN relaxation and search for lower states of the perfect supercell, in the DFT code (256 atoms): 229 s on 16 vCPUs (AMD EPYC).", "r²SCAN relaxation and search for lower states, in the DFT code (257 atoms): 292 s on 16 vCPUs (AMD EPYC)."]}